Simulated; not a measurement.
{"formula": "Na3Eu3AlP4", "space_group": "P6_3mc", "property": "plasma frequency and Fermi velocity", "method": {"name": "r²SCAN", "program": "The DFT code and BoltzTraP2 26.3.1", "known_error": "In our tests on 28 metals, its plasma frequencies missed the measured ones by 13% in the median and were mostly too high, most of all in the magnets Fe and FeSn, at 1.7 and 2.6 times the measured."}, "notes": ["BoltzTraP2 interpolated the bands from 98 irreducible k-points. The sums over the Fermi surface are at 300 K, without spin–orbit coupling. The plasma frequency is Drude's, unscreened. All electrons are taken to have one mean free path λ, which isn't calculated. Correlations that make electrons heavier are left out.", "r²SCAN puts europium's filled 4f states too high, so the real crystal may be a semiconductor, with no Fermi surface.", "These are the figures of the magnetic order that is given, and can change much with that order.", "The remaining notes are on the crystal's structure and ground state.", "r²SCAN can make the volume of a compound of divalent Eu 5% too small.", "r²SCAN can choose the wrong magnetic order in a metal."], "caution": "Some of these results are doubtful; see the notes after them.", "structure": {"cell": {"a": 9.301, "c": 7.18}, "sites": [["Na", "6c", 0.1337, 0.8663, 0], ["Eu", "6c", 0.4762, 0.5238, 0.3297], ["Al", "2b", "1/3", "2/3", 0.7048], ["P", "2b", "1/3", "2/3", 0.0483], ["P", "6c", 0.1917, 0.8083, 0.606]], "relaxed_in": "r²SCAN", "starting_structure": "a guess, made by putting other elements into another crystal's structure, and relaxing or resizing it with learned potentials"}, "values": {"plasma_frequency_eV": 0.29, "rms_fermi_velocity_1e5_m_per_s": 1.09, "resistivity_times_mean_free_path_1e-16_ohm_m2": 834, "lowest_plasma_frequency_eV": 0.21, "highest_plasma_frequency_eV": 0.4, "resistivity_times_mean_free_path_along_best_axis_1e-16_ohm_m2": 437, "resistivity_times_mean_free_path_along_worst_axis_1e-16_ohm_m2": null, "spin_polarisation_of_current_percent": 100}, "ground_state": {"method": "r²SCAN", "program": "dft", "energy_above_hull_meV_per_atom": 0, "magnetic_order": "ferromagnetic"}, "notes_on_the_results": {"notes": ["The plasma frequency is 0.21 eV in the ab plane and 0.40 along c, with a root mean square of 0.29.", "The resistivity times λ is 1500 × 10⁻¹⁶ Ω m² in the ab plane and 437 along c, with a harmonic mean of 834. A product of over 999 isn't given as a value, since it is only rough, and the k-mesh's noise can make it far too low.", "The mean plasma frequency is 0.29 eV for the majority spin and 0.00 eV for the minority spin, which add in squares. In these sums the two spins have 0.07 and 0.00 states per eV and atom. With one relaxation time, the current's spin polarisation is 100%, in favour of the majority spin.", "In this method it has few carriers, whose number rests on a slight overlap of the bands, so these figures are only rough.", "The remaining notes are on the crystal's structure and ground state.", "r²SCAN puts europium's filled 4f states too high, which often closes a gap, and then makes its magnetic order unreliable. In that functional the crystal's electrons nearly fill whole bands, so the real one may well be a semiconductor."]}, "run_times": {"this_property": ["r²SCAN single point with band energies, 7 runs (22 atoms, 252 k-points, spin-polarised): from 37 s (bands at 20 k-points) to 13 min (bands at 160 k-points) on 16 vCPUs, summing to 25 min.", "BoltzTraP2, band interpolation and Boltzmann transport, 3 runs (22 atoms, 47 bands): from 7 s (20 irreducible k-points) to 9 s (98 irreducible k-points) on 4 vCPUs (AMD EPYC), summing to 24 s.", "Together these used 6.6 vCPU-hours."]}}